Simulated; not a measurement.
{"material": "Fm-3m SrO(100) on Pnma LaBO₃(101)", "family": "junctions of semiconductors and insulators", "design": {"substrate": "LaBO3", "film": "SrO", "fit": 1}, "method": "One abrupt interface between two stoichiometric slabs in vacuum, at 0 K, with the film strained to the substrate. Indices are on the axes of each space group's standard setting. Each crystal was relaxed beforehand in r²SCAN+rVV10 in VASP. The learned potential PET-MAD ranked its faces and endings, and with D3 chose the arrangement, and but for magnetic metals and some other magnets set the film's thinning and inner displacements and each slab's far face, which DFT holds as they are. r²SCAN+rVV10 in our DFT code (PAW, 480 eV, dipole correction) relaxed up to 6 Å on each side of the interface, and the same atoms of each slab alone, for up to three pairs of endings. The values are those of the pair with the highest work of separation less the cost of its two cuts, which is the potential's less what the bare slabs gain in DFT. Band edges are those of the unstrained bulk crystals in HSE06, plus any spin–orbit shift from r²SCAN in VASP, lined up by the atoms' potentials in each slab's middle, and followed to the interface along any field there.", "check_against_measurements": {"summary": "The valence offsets were compared with published measurements on 103 pairs, whatever face was measured, and the conduction offsets on 40, many of them derived from measured gaps. They were 0.91 and 0.93 eV off (root mean square). Half of the valence offsets were within 0.38 eV, but 19 missed by over 1 eV, and the worst by 3.9 eV. Sorted afterwards, those with a face that is said to be made neutral by a partly filled plane, or with a warning of a field, did no better than predicting no change, and those with a gap of over 6 eV were about 1.2 eV off. The work and the dipole are unchecked. About a fifth of the library was added after this comparison: most of its magnets, ordered alloys and semimetals, every crystal of over 24 atoms, and those with Pr, Nd or a noble gas.", "properties": {"valence offset": {"bar": "missed, with a mean error in a change of 0.92 eV, against a bar of 0.35 and 1.76 for predicting no change", "least_change_taken_as_resolved": "0.95 eV"}, "conduction offset": {"bar": "missed, with a mean error in a change of 0.70 eV, against a bar of 0.35 and 1.42 for predicting no change", "least_change_taken_as_resolved": "0.95 eV"}}}, "known_limit": "Our DFT code often warns that a k-mesh, which is shifted off Γ, lacks the crystal's symmetry. For 107 bulk crystals with that warning, the HSE06 gaps were within 0.1 eV of VASP's. Its effect on the slabs is untested.", "warnings": ["Nothing tests how far the two crystals would react in time, or whether this interface could be grown. Other faces, endings or oxygen contents can give very different values."], "substrate": {"formula": "LaBO3", "space_group": "Pnma", "lattice_lengths_A": [5.806, 5.108, 8.235], "face": "(101)", "cells_in_the_ending": 1, "outer_planes_before_relaxing": "O₂, LaB at 0.4 Å, LaO₂ at 0.9 Å, BO at 1.2 Å", "on_the_relaxed_bare_face": "each element's outermost atom lies at a depth of 0.0 Å for O, 0.3 Å for B and 0.5 Å for La", "hse06_gap_eV": 6.73, "r2scan_rvv10_gap_without_spin_orbit_coupling_eV": 5.33, "spin_orbit_coupling_included": true, "bare_ionisation_energy_eV": 6.79, "bare_electron_affinity_eV": 0.05}, "film": {"formula": "SrO", "space_group": "Fm-3m", "lattice_lengths_A": [5.149, 5.149, 5.149], "face": "(100)", "cells_in_the_ending": 1, "outer_planes_before_relaxing": "SrO, SrO at 2.6 Å", "on_the_relaxed_bare_face": "each element's outermost atom lies at a depth of 0.0 Å for Sr and 0.1 Å for O", "note": "The lattice lengths are the unstrained crystal's, and the bare levels the strained film's.", "hse06_gap_eV": 4.77, "r2scan_rvv10_gap_without_spin_orbit_coupling_eV": 3.75, "spin_orbit_coupling_included": true, "bare_ionisation_energy_eV": 4.67, "bare_electron_affinity_eV": -0.11}, "fit": "4 cells of SrO(100) on 1 of LaBO₃(101), with [001] along [010], in 51.5 Å² and 136 atoms; the film is strained by −0.8% and −2.1% in the plane and +1.0% along its normal", "values": {"valence_offset_eV": 1.08, "conduction_offset_eV": -0.88, "work_of_separation_J_per_m2": 0.95, "shortest_distance_across_A": 2.38, "interface_dipole_eV": -1.04, "alignment": "straddling (type I), with the lower conduction edge in SrO and the higher valence edge in SrO"}, "standard_errors": {}, "definitions": {"valence_offset_eV": "The film's valence edge less the substrate's.", "conduction_offset_eV": "The film's conduction edge less the substrate's.", "work_of_separation_J_per_m2": "The energy to part the interface into two relaxed slabs, with the film still strained.", "shortest_distance_across_A": "The shortest distance between an atom of the substrate and one of the film.", "interface_dipole_eV": "How far joining raises the film's levels against the substrate's, from where a common vacuum level puts them."}, "search": ["the learned potential PET-MAD, with D3's dispersion, relaxed 32 placings, and has a work of separation of 0.94 J/m² for this one", "LaBO₃ ends, before relaxing and in one cell of its face, in O₂, LaB at 0.4 Å, LaO₂ at 0.9 Å, BO at 1.2 Å", "SrO ends, before relaxing and in one cell of its face, in SrO, SrO at 2.6 Å"], "other_endings": [], "bonding": "shortest distance across 2.38 Å (O–La, the film's atom first); contacts within 1.17 times their covalent radii and 0.7 Å of both atoms' shortest: O–La 3.9 per nm² at 2.38–2.50 Å, Sr–O 7.8 per nm² at 2.62–2.94 Å, Sr–B 1.9 per nm² at 2.98 Å", "structure": {"cell_A": [[5.108, 0.0, 0.0], [0.0, 10.076, 0.0], [0.0, 0.0, 50.4]], "symbols": "O O La B O O La O B O O B O La O O B La O O O O La B O O La O B O O B O La O O B La O O O O La B O O La O B O O B O La O O B La O O O O La B O O La O B O O B O La O O B La O O Sr O Sr O Sr O Sr O Sr O Sr O Sr O Sr O Sr O Sr O Sr O Sr O Sr O Sr O Sr O Sr O Sr O Sr O Sr O Sr O Sr O Sr O Sr O Sr O Sr O Sr O Sr O Sr O", "substrate_atoms": 80, "positions_from_the_learned_potential_A": [[5.05, 9.9, 7.44], [2.61, 9.91, 7.44], [1.27, 1.94, 7.91], [3.83, 0.33, 7.78], [0.1, 4.09, 8.25], [2.45, 4.07, 8.27], [1.28, 8.26, 8.56], [3.84, 1.51, 8.54], [1.27, 4.73, 8.5], [3.83, 7.54, 9.11], [1.28, 5.94, 9.18], [3.83, 8.57, 10.01], [1.28, 1.77, 10.2], [3.83, 5.21, 9.93], [5.02, 9.14, 10.42], [2.65, 9.14, 10.42], [1.28, 2.99, 10.87], [3.83, 1.37, 10.96], [0.09, 3.54, 11.26], [2.46, 3.53, 11.27], [5.02, 6.49, 12.09], [2.64, 6.49, 12.09], [1.28, 8.62, 12.45], [3.83, 7.04, 12.52], [0.09, 0.85, 12.93], [2.46, 0.85, 12.93], [1.28, 4.75, 13.23], [3.83, 8.2, 13.24], [1.28, 1.44, 13.32], [3.83, 4.14, 13.93], [1.28, 2.51, 14.17], [3.83, 5.21, 14.78], [1.28, 8.52, 14.86], [3.83, 1.9, 14.87], [5.02, 5.8, 15.17], [2.64, 5.8, 15.17], [1.28, 9.69, 15.58], [3.83, 8.07, 15.67], [0.09, 0.17, 16.0], [2.46, 0.17, 16.0], [5.02, 3.14, 16.84], [2.64, 3.14, 16.84], [1.28, 5.31, 17.18], [3.83, 3.69, 17.26], [0.09, 7.59, 17.68], [2.46, 7.59, 17.68], [1.28, 1.41, 17.98], [3.83, 4.86, 17.98], [1.28, 8.17, 18.06], [3.83, 0.8, 18.67], [1.28, 9.24, 18.92], [3.83, 1.87, 19.53], [1.28, 5.18, 19.61], [3.83, 8.63, 19.61], [5.02, 2.45, 19.91], [2.64, 2.45, 19.91], [1.28, 6.35, 20.33], [3.83, 4.77, 20.41], [0.09, 6.9, 20.75], [2.46, 6.9, 20.76], [5.02, 9.88, 21.59], [2.64, 9.88, 21.59], [1.28, 2.02, 21.88], [3.83, 0.38, 21.93], [0.1, 4.29, 22.42], [2.45, 4.28, 22.43], [1.28, 8.14, 22.81], [3.83, 1.61, 22.55], [1.28, 4.84, 22.87], [3.83, 7.45, 23.37], [1.28, 5.84, 23.83], [3.83, 8.5, 24.25], [1.28, 1.54, 24.66], [3.83, 5.21, 24.34], [5.0, 9.05, 24.68], [2.66, 9.06, 24.68], [1.28, 2.86, 25.13], [3.83, 1.2, 24.91], [0.06, 3.45, 25.27], [2.5, 3.46, 25.28], [3.84, 3.08, 42.96], [1.28, 3.08, 42.88], [1.28, 3.09, 40.39], [3.84, 3.09, 40.38], [3.84, 3.09, 37.79], [1.28, 3.09, 37.79], [1.28, 3.09, 35.18], [3.84, 3.09, 35.18], [3.84, 3.09, 32.58], [1.28, 3.09, 32.58], [1.28, 3.07, 30.04], [3.84, 3.13, 30.04], [3.84, 3.23, 27.53], [1.28, 2.97, 27.72], [3.84, 8.12, 42.96], [1.28, 8.12, 42.88], [1.28, 8.12, 40.39], [3.84, 8.12, 40.38], [3.84, 8.12, 37.79], [1.28, 8.12, 37.79], [1.28, 8.12, 35.18], [3.84, 8.12, 35.18], [3.84, 8.12, 32.58], [1.28, 8.12, 32.58], [1.28, 8.1, 29.94], [3.84, 8.13, 29.94], [3.84, 8.15, 27.22], [1.28, 8.03, 27.56], [1.28, 5.6, 42.96], [3.84, 5.6, 42.88], [3.84, 5.61, 40.39], [1.28, 5.6, 40.38], [1.28, 5.61, 37.79], [3.84, 5.61, 37.79], [3.84, 5.61, 35.18], [1.28, 5.61, 35.18], [1.28, 5.61, 32.58], [3.84, 5.61, 32.58], [3.84, 5.65, 30.03], [1.28, 5.58, 29.94], [1.28, 5.54, 27.16], [3.84, 5.71, 26.84], [1.28, 0.56, 42.96], [3.84, 0.56, 42.88], [3.84, 0.57, 40.39], [1.28, 0.57, 40.38], [1.28, 0.57, 37.79], [3.84, 0.57, 37.79], [3.84, 0.57, 35.18], [1.28, 0.57, 35.18], [1.28, 0.57, 32.58], [3.84, 0.57, 32.58], [3.84, 0.56, 29.98], [1.28, 0.53, 29.97], [1.28, 0.49, 27.34], [3.83, 0.7, 27.23]], "relaxed_positions_A": [[5.05, 9.9, 7.44], [2.61, 9.91, 7.44], [1.27, 1.94, 7.91], [3.83, 0.33, 7.78], [0.1, 4.09, 8.25], [2.45, 4.07, 8.27], [1.28, 8.26, 8.56], [3.84, 1.51, 8.54], [1.27, 4.73, 8.5], [3.83, 7.54, 9.11], [1.28, 5.94, 9.18], [3.83, 8.57, 10.01], [1.28, 1.77, 10.2], [3.83, 5.21, 9.93], [5.02, 9.14, 10.42], [2.65, 9.14, 10.42], [1.28, 2.99, 10.87], [3.83, 1.37, 10.96], [0.09, 3.54, 11.26], [2.46, 3.53, 11.27], [5.02, 6.49, 12.09], [2.64, 6.49, 12.09], [1.28, 8.62, 12.45], [3.83, 7.04, 12.52], [0.09, 0.85, 12.93], [2.46, 0.85, 12.93], [1.28, 4.75, 13.23], [3.83, 8.2, 13.24], [1.28, 1.44, 13.32], [3.83, 4.14, 13.93], [1.28, 2.51, 14.17], [3.83, 5.21, 14.78], [1.28, 8.52, 14.86], [3.83, 1.9, 14.87], [5.02, 5.8, 15.17], [2.64, 5.8, 15.17], [1.28, 9.69, 15.58], [3.83, 8.07, 15.67], [0.09, 0.17, 16.0], [2.46, 0.17, 16.0], [5.02, 3.14, 16.84], [2.64, 3.14, 16.84], [1.28, 5.31, 17.18], [3.83, 3.69, 17.26], [0.09, 7.59, 17.68], [2.46, 7.59, 17.68], [1.28, 1.41, 17.98], [3.83, 4.86, 17.98], [1.28, 8.17, 18.06], [3.83, 0.8, 18.67], [1.28, 9.24, 18.92], [3.83, 1.87, 19.53], [1.28, 5.18, 19.61], [3.83, 8.63, 19.61], [5.02, 2.45, 19.91], [2.64, 2.45, 19.91], [1.28, 6.34, 20.34], [3.83, 4.76, 20.42], [0.09, 6.9, 20.75], [2.46, 6.9, 20.75], [5.02, 9.86, 21.6], [2.64, 9.86, 21.6], [1.28, 1.99, 21.89], [3.83, 0.36, 21.94], [0.1, 4.27, 22.43], [2.45, 4.27, 22.43], [1.28, 8.12, 22.84], [3.83, 1.59, 22.56], [1.28, 4.82, 22.88], [3.83, 7.43, 23.4], [1.28, 5.82, 23.84], [3.83, 8.5, 24.27], [1.28, 1.57, 24.52], [3.83, 5.18, 24.37], [5.0, 9.06, 24.69], [2.66, 9.06, 24.69], [1.28, 2.84, 25.1], [3.83, 1.2, 24.91], [0.06, 3.42, 25.31], [2.5, 3.42, 25.31], [3.83, 3.09, 42.99], [1.28, 3.09, 42.91], [1.28, 3.09, 40.42], [3.83, 3.09, 40.41], [3.83, 3.09, 37.82], [1.28, 3.09, 37.82], [1.28, 3.09, 35.22], [3.83, 3.09, 35.22], [3.83, 3.09, 32.62], [1.28, 3.09, 32.62], [1.28, 3.08, 30.09], [3.83, 3.14, 30.07], [3.83, 3.23, 27.55], [1.28, 2.99, 27.78], [3.83, 8.13, 42.99], [1.28, 8.12, 42.91], [1.28, 8.13, 40.42], [3.83, 8.13, 40.41], [3.83, 8.13, 37.82], [1.28, 8.13, 37.82], [1.28, 8.13, 35.22], [3.83, 8.13, 35.22], [3.83, 8.13, 32.62], [1.28, 8.13, 32.62], [1.28, 8.1, 29.98], [3.83, 8.14, 29.97], [3.83, 8.16, 27.23], [1.28, 8.04, 27.59], [1.28, 5.61, 42.99], [3.83, 5.6, 42.91], [3.83, 5.61, 40.42], [1.28, 5.61, 40.41], [1.28, 5.61, 37.82], [3.83, 5.61, 37.82], [3.83, 5.61, 35.22], [1.28, 5.61, 35.22], [1.28, 5.61, 32.62], [3.83, 5.61, 32.62], [3.83, 5.65, 30.06], [1.28, 5.59, 29.97], [1.28, 5.53, 27.17], [3.83, 5.72, 26.81], [1.28, 0.57, 42.99], [3.83, 0.57, 42.91], [3.83, 0.57, 40.42], [1.28, 0.57, 40.41], [1.28, 0.57, 37.82], [3.83, 0.57, 37.82], [3.83, 0.57, 35.22], [1.28, 0.57, 35.22], [1.28, 0.57, 32.62], [3.83, 0.57, 32.62], [3.83, 0.57, 30.01], [1.28, 0.53, 29.99], [1.28, 0.5, 27.4], [3.83, 0.71, 27.24]], "largest_force_eV_per_A": 0.021}, "run_times": ["structure search with the learned potential PET-MAD and D3 (136 atoms): 219 s on 16 vCPUs (Intel Xeon).", "r²SCAN+rVV10 potentials and edges of a bulk crystal in our DFT code, 2 runs (2 to 20 atoms): 6 to 9 s each on 16 vCPUs (AMD EPYC, Intel Xeon).", "HSE06 band edges of a bulk crystal in our DFT code, 2 runs (2 to 20 atoms): 6 to 14 s each on 16 vCPUs (AMD EPYC, Intel Xeon).", "r²SCAN+rVV10 relaxation of a slab in our DFT code, 3 runs (56 to 136 atoms): 44 to 497 s each on 16 vCPUs (Intel Xeon).", "r²SCAN+rVV10 single point of a slab in our DFT code, 3 runs (56 to 136 atoms): 26 to 95 s each on 16 vCPUs (AMD EPYC, Intel Xeon)."]}